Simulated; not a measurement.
{"material": "amorphous As₃₃Ge₁₃Te₅₄", "family": "chalcogenide glasses", "design": {"Ge": 13, "As": 33, "Sb": 0, "Si": 0, "Ga": 0, "chalcogens": {"Te": 100}}, "nominal_atomic_percent": {"As": 33, "Ge": 13, "Te": 54.0}, "method": "One small cell of this glass, which a learned potential quenched from the melt. r²SCAN-D3 in the DFT code relaxed the atoms without spin, in a cell whose volume the potential had set, and HSE06 was run on the result. A gap lies between a cell's highest filled and lowest empty levels at Γ. The gap without tail states leaves about four orbitals per hundred atoms out of each band. The formation energy is from the elements' crystals, with no correction. The quench is many orders of magnitude faster than any real melt's, and the glass has no hydrogen or pores, so a deposited film may be denser or lighter. This composition may crystallise or unmix when it is really melted. In tests r²SCAN-D3 lowered the potential's resting cells by 20 to 75 meV/atom, so the potential's structures are approximate.", "check_against_measurements": "None of these values has been checked against measurements.", "atoms_in_the_cell": {"As": 26, "Ge": 10, "Te": 43}, "shows_crystalline_order": false, "formation_energy_ev_per_atom": 0.085, "r2scan_gap_ev": 0.433, "r2scan_gap_without_tail_states_ev": 1.039, "hse06_gap_ev": 0.623, "hse06_gap_without_tail_states_ev": 1.369, "relaxation": {"converged": true, "steps": 11, "energy_change_ev": -1.605, "largest_force_left_ev_per_angstrom": 0.059}, "structure_from_the_learned_potential": {"cubic_cell_side_angstrom": 13.74, "positions_angstrom": {"As": [[6.199, 4.881, 1.363], [1.105, 1.209, 13.628], [4.481, 3.525, 2.615], [10.54, 7.397, 4.792], [0.328, 1.986, 2.116], [11.912, 7.558, 1.424], [6.971, 2.716, 12.252], [2.272, 1.067, 3.448], [9.391, 8.149, 12.264], [11.643, 1.656, 2.848], [0.902, 11.533, 4.0], [0.409, 7.041, 4.368], [0.672, 12.613, 0.582], [7.889, 3.006, 0.82], [7.337, 9.496, 6.187], [12.365, 8.629, 3.631], [5.974, 7.267, 3.98], [0.547, 6.64, 12.373], [11.284, 4.164, 2.613], [4.443, 10.447, 9.76], [8.192, 2.462, 8.759], [7.784, 5.941, 2.914], [8.812, 1.417, 6.545], [2.438, 12.561, 2.317], [11.272, 0.094, 8.706], [10.097, 1.731, 10.244]], "Ge": [[3.764, 3.337, 6.65], [1.572, 8.527, 5.986], [3.707, 2.964, 10.263], [7.908, 10.035, 11.604], [9.779, 9.2, 6.341], [0.031, 11.538, 10.852], [0.464, 9.469, 9.562], [6.104, 2.176, 3.865], [5.331, 7.935, 13.095], [2.779, 8.639, 9.562]], "Te": [[12.858, 7.358, 10.275], [5.947, 10.468, 13.268], [9.141, 4.936, 8.453], [9.974, 4.535, 0.338], [3.71, 5.026, 4.613], [12.261, 11.91, 2.911], [0.089, 13.719, 9.408], [0.072, 4.567, 1.854], [6.952, 6.912, 6.472], [2.9, 6.984, 7.584], [13.524, 10.029, 7.128], [5.198, 4.354, 8.625], [6.756, 9.236, 9.379], [8.814, 12.828, 2.554], [6.296, 0.089, 2.217], [9.697, 8.941, 1.012], [1.253, 3.814, 10.017], [11.416, 1.668, 6.607], [3.872, 11.477, 7.376], [6.441, 13.517, 9.818], [7.381, 6.432, 12.342], [10.618, 0.632, 0.656], [4.459, 3.397, 12.715], [3.639, 9.883, 5.092], [1.241, 2.954, 7.383], [5.098, 1.17, 6.022], [3.171, 7.047, 11.585], [12.401, 6.082, 6.08], [0.151, 8.76, 0.165], [11.654, 11.074, 12.328], [10.53, 11.616, 5.598], [7.245, 9.607, 3.56], [4.195, 7.171, 1.553], [2.169, 11.647, 12.355], [11.333, 4.064, 9.887], [12.554, 1.798, 12.556], [9.368, 12.189, 11.221], [8.18, 3.73, 4.35], [8.4, 12.603, 7.246], [0.932, 0.021, 5.431], [10.091, 8.631, 8.812], [3.689, 0.426, 9.584], [6.416, 0.149, 12.624]]}}, "structure_relaxed_by_dft": {"cubic_cell_side_angstrom": 13.74, "positions_angstrom": {"As": [[6.039, 4.752, 1.254], [0.916, 1.324, 0.009], [4.367, 3.417, 2.569], [10.302, 7.489, 4.734], [0.19, 1.802, 2.299], [11.936, 7.545, 1.377], [7.033, 2.684, 12.243], [2.118, 0.956, 3.64], [9.251, 7.978, 12.261], [11.479, 1.516, 3.002], [1.045, 11.259, 3.824], [0.266, 7.037, 4.33], [0.673, 12.666, 0.54], [7.791, 2.948, 0.87], [7.291, 9.64, 6.04], [12.227, 8.645, 3.558], [5.96, 7.301, 3.848], [0.608, 6.825, 12.41], [11.074, 4.051, 2.704], [4.582, 10.324, 9.521], [8.296, 2.491, 8.845], [7.632, 5.872, 2.711], [8.995, 1.576, 6.618], [2.465, 12.615, 2.269], [11.299, 13.71, 8.87], [10.122, 1.654, 10.371]], "Ge": [[4.032, 3.422, 6.58], [1.494, 8.539, 5.902], [3.917, 2.949, 10.074], [8.016, 9.995, 11.519], [9.762, 9.476, 6.189], [0.036, 11.47, 10.875], [0.462, 9.492, 9.47], [6.049, 2.179, 3.797], [5.141, 8.002, 13.226], [2.808, 8.662, 9.364]], "Te": [[12.839, 7.414, 10.347], [5.996, 10.46, 13.127], [9.303, 4.95, 8.61], [9.898, 4.484, 0.352], [3.723, 5.019, 4.519], [12.413, 11.432, 2.664], [0.105, 0.033, 9.7], [13.702, 4.387, 2.326], [7.282, 7.025, 6.234], [2.45, 6.806, 7.576], [13.486, 10.106, 7.058], [5.292, 4.572, 8.557], [7.051, 9.232, 9.201], [8.675, 12.936, 3.271], [6.255, 0.189, 2.127], [9.649, 8.844, 0.989], [1.393, 3.607, 9.85], [11.606, 1.546, 6.816], [3.919, 11.415, 7.239], [6.482, 13.455, 9.778], [7.085, 6.476, 12.267], [10.629, 0.421, 0.846], [4.541, 3.586, 12.511], [3.736, 9.738, 5.069], [1.457, 3.093, 7.137], [5.238, 1.167, 6.049], [3.107, 7.076, 11.465], [12.194, 6.244, 6.079], [0.264, 8.885, 0.324], [11.802, 10.801, 12.484], [10.643, 11.888, 5.453], [7.005, 9.753, 3.385], [3.963, 7.495, 1.678], [2.2, 11.63, 12.358], [11.47, 3.885, 10.034], [12.328, 2.015, 12.899], [9.489, 12.155, 11.633], [8.083, 3.814, 4.293], [8.601, 12.796, 7.334], [1.027, 13.254, 5.544], [10.286, 9.259, 8.706], [3.763, 0.43, 9.469], [6.42, 0.155, 12.574]]}}, "run_times": ["a learned potential's quench at 0.5 K/ps in LAMMPS, 4 melts to a run, 4 runs (400 atoms): 5,021 to 6,317 s each on 4 vCPUs (AMD EPYC).", "a learned potential's quench of 6 small cells in LAMMPS (79 atoms): 170 s on 4 vCPUs (AMD EPYC).", "r²SCAN-D3 relaxation, 6 runs (78 to 80 atoms): 179 to 498 s each on 16 vCPUs (AMD EPYC, Intel Xeon).", "r²SCAN-D3 single point, 6 runs (78 to 80 atoms): 12 to 29 s each on 16 vCPUs (Intel Xeon).", "HSE06 single point, 6 runs (78 to 80 atoms): 27 to 99 s each on 16 vCPUs (AMD EPYC, Intel Xeon)."]}